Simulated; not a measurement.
{"formula": "CdAt2", "space_group": "R-3m", "property": "relaxed structure and formation energy", "method": {"name": "r²SCAN+rVV10", "program": "our DFT code", "known_error": "On layered crystals in our tests, it missed measured formation enthalpies by 0.08 eV per atom and volumes by 1.9% on average."}, "notes": ["A learned potential took the relaxation's first steps, and DFT finished it. No distortion of lower symmetry was looked for, except any that an order of spins or orbitals brings, so the crystal may be unstable against one.", "The values with spin–orbit coupling rest on a further run, with no atom moved. All the others leave it out. In our tests on six compounds, our DFT code and VASP differed by 0.01 eV per atom on average in the coupling's effect on the formation energy.", "The hull is built from a list of measured and predicted phases of these elements, in the same method. Most of those were relaxed by a learned potential and then loosely by DFT, which in a few left the potential's cell as it was.", "Nearly all the compounds of At from which the hull is built are copies of like elements' compounds, so a missing competing phase is likelier than usual.", "Spin–orbit coupling, left out unless a result names it, is strong in At. In our r²SCAN tests it raised four astatides' formation energies by 0.2 eV per At atom, lowered KAtF₄'s by as much, and narrowed the astatides' gaps by up to 0.9 eV.", "Astatine has no stable isotope, so this crystal is radioactive.", "The gap in r²SCAN+rVV10 is typically 20 to 30% too narrow, by our tests.", "With spin–orbit coupling a gap in r²SCAN+rVV10 is usually too narrow, so it needn't be nearer the real one than the gap without."], "values": {"formation_energy_eV_per_atom": -0.518, "energy_above_hull_meV_per_atom": 0, "band_gap_eV": 1.8, "gap_is_direct": false, "least_direct_gap_eV": 2.0, "density_g_per_cm3": 7.61, "volume_Å3_per_atom": 38.73, "magnetic_order": "none", "formation_energy_with_spin_orbit_eV_per_atom": -0.428, "band_gap_with_spin_orbit_eV": 1.01, "least_direct_gap_with_spin_orbit_eV": 1.2, "dimensions_of_bonding": 2, "is_polar": false, "nearest_neighbours_Å": {"Cd–At": 3.08}, "neighbours": {"Cd": "6 At at 3.08 Å [CdAt₆ octahedron]", "At": "3 Cd at 3.08 Å"}, "lowest_mixture_of_other_formulas": [{"formula": "Cd13At28", "space_group": "P3m1", "share_of_atoms": 0.976, "formation_energy_eV_per_atom": -0.467, "structure_is_by_analogy": true}, {"formula": "Cd", "share_of_atoms": 0.024}], "energy_above_that_mixture_meV_per_atom": -63}, "structure": {"cell": {"a": 4.351, "c": 21.255}, "sites": [["Cd", "3a", 0, 0, 0], ["At", "6c", 0, 0, 0.2492]], "relaxed_in": "r²SCAN+rVV10", "before_relaxation": {"source": "a guess, made by putting other elements into another crystal's structure, with its cell estimated from like compounds, by learned potentials and a fit to DFT's volumes", "space_group": "R-3m", "cell": {"a": 4.439, "c": 21.636}, "sites": [["Cd", "3a", 0, 0, 0], ["At", "6c", 0, 0, 0.2488]]}}, "notes_on_the_results": {"notes": ["The strongest bonds, judged by their lengths, form layers, and the shortest contact between those is At–At at 4.31 Å.", "The formation energy is relative to hcp Cd and solid At₂ (a calculated form, as the solid has never been made).", "Another structure of this formula, one built by analogy in space group P-3m1, lies 2 meV per atom below the crystal, which counts as a tie, and has nearly the same volume.", "The relaxed crystal is itself among the listed phases, one built by analogy with a form of CdBr₂.", "No moments survive from a start with parallel spins.", "The band gap is indirect, from a point near k = (0, 0.12, 1.19) to Γ. The least direct gap lies at Γ. Here k is in the reciprocal axes of the conventional cell."]}, "run_times": {"relaxation_and_ground_state": ["The learned potential PET-MAD, first guess at the structure, which DFT may not use (3 atoms): 14 s on 4 vCPUs (AMD EPYC).", "Our DFT code, r²SCAN+rVV10 single point, 2 runs (3 atoms): 6 s (64 k-points) and 10 s (108 k-points, spin-polarised) on 4 vCPUs (AMD EPYC).", "Our DFT code, r²SCAN+rVV10 relaxation, 2 runs (3 atoms): 72 s (108 k-points, 19 steps) and 85 s (392 k-points, 12 steps) on 4 vCPUs (AMD EPYC).", "Our DFT code, r²SCAN+rVV10 single point with band energies, 3 runs (3 atoms, 108 k-points): from 8 s (bands at 69 k-points) to 11 s (bands at 34 k-points) on 4 vCPUs, summing to 27 s.", "Our DFT code, r²SCAN+rVV10+SOC single point with band energies (3 atoms, 64 k-points, bands at 9 k-points): 21 s on 4 vCPUs (AMD EPYC).", "Our DFT code, r²SCAN+rVV10+SOC single point with band energies (3 atoms, 64 k-points, with a search for the band edges over many further k-points): 28 s on 16 vCPUs (AMD EPYC).", "Together these used 23 vCPU-minutes."]}}